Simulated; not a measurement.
{"material": "Fm-3m Ca(100) on Pnnm In₄Se₃(010)", "family": "metals on semiconductors and insulators", "design": {"substrate": "In4Se3", "film": "Ca", "fit": 1}, "method": "Our DFT code. r²SCAN+rVV10 with PAW at 480 eV and a dipole correction, on two stoichiometric slabs that meet at one interface, in vacuum. A metal's slab is about 12 Å thick, and another's about 18 to 22 Å, or less in the densest crystals. The learned potential PET-MAD, with D3, thins the strained film, relaxes each slab's far face, and searches the placings of a few stored endings. It moves a magnetic metal, and some other magnets, only as a whole, and those thin as a usual metal does. For up to three pairs of endings, DFT then relaxes up to 6 Å on each side of the interface, with the rest of the film rigid, and the same atoms of each slab alone. The values are those of the pair with the highest work of separation less the cost of its two cuts, which is the potential's less what the bare slabs gain in DFT. Band edges are the unstrained bulk crystals' in HSE06, plus spin–orbit shifts from r²SCAN in VASP where an element is as heavy as Cu (in a magnet, only with Se, Br, Te or I). They are lined up by the atoms' potentials in each slab's middle, and followed to the interface along any field there. Where a metal's carriers enter r²SCAN's own bands, they are read just behind the relaxed atoms. The crystals were relaxed once beforehand in VASP's r²SCAN+rVV10, and PET-MAD ranked their faces.", "check_against_measurements": {"summary": "The barriers were compared with published measurements on 249 pairs, whatever face was measured and with a pair's two barriers related by its measured gap, and were 0.45 eV off for electrons and 0.53 for holes (root mean square), with the largest misses on wide gaps. Their differences between two substrates under one metal beat predicting none, though for electrons only narrowly without the gaps of over 5 eV, but those between two metals on one substrate didn't: they were 0.44 eV off against 0.38, though 70% of those measured at 0.2 eV or more had the right sign. The works were compared with those of 62 pairs, mostly from liquid drops on ceramics or glass and then raised by 28% (the median by which the solid metals' calculated surface energies exceed their liquids' measured surface tensions), and were 0.76 J/m² too high on average, most of all on nitrides, SiC and diamond, and their differences were worse than predicting none (1.04 against 0.54 J/m²). The dipole is unchecked. Where two metals' barriers were calculated to differ by 0.65 eV or more, the measured difference was typically a third of that, so a ranking of metals is the calculation's, and may not hold in real contacts. The 25 electron barriers that were calculated at 0.6 eV or less, with 1.5 eV or more for holes, were 0.5 eV too low on average. About a fifth of the library was added after this comparison: most of its magnets, ordered alloys and semimetals, every crystal of over 24 atoms, and those with Pr, Nd or a noble gas. Eleven electron barriers with those metals, seven of them Cr's, were then 0.77 eV off, or 0.43 without Cr on BN, which was 2.2 eV too low. Three more were stopped unfinished.", "properties": {"electron barrier": {"bar": "missed, with an error in a change of substrate of 0.63 eV, against a bar of 0.40 and 1.31 for predicting no change", "least_change_taken_as_resolved": "0.65 eV"}, "hole barrier": {"bar": "missed, with an error in a change of substrate of 0.80 eV, against a bar of 0.40 and 1.71 for predicting no change", "least_change_taken_as_resolved": "0.8 eV"}}, "failed": {"a barrier's change between two metals on one substrate": "an error of 0.44 eV, against a bar of 0.40 and 0.38 for predicting no change", "work of separation": "an error in a change of 1.04 J/m², against a bar of 0.45 and 0.54 for predicting no change"}}, "known_limit": "Against measurements of liquid metals on crystals with a gap, this method's works of separation did worse than predicting no change. They are those of ideal, clean faces, and can be many times the measured ones, above all on diamond, SiC and nitrides.", "no_result": "In the learned potential PET-MAD the two crystals' atoms mix at once, so the search found no abrupt interface.", "run_times": ["r²SCAN+rVV10 potentials and edges of a bulk crystal in our DFT code (28 atoms): 11 s on 16 vCPUs (AMD EPYC).", "HSE06 band edges of a bulk crystal in our DFT code (28 atoms): 13 s on 60 vCPUs (AMD EPYC)."]}